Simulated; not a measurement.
{"material": "Fm-3m Pt(110) on F-43m ZnS(110)", "family": "metals on semiconductors and insulators", "design": {"substrate": "ZnS", "film": "Pt", "fit": 1}, "method": "One abrupt interface between two stoichiometric slabs in vacuum, at 0 K, with the film strained to the substrate. Indices are on the axes of each space group's standard setting. Each crystal was relaxed beforehand in r²SCAN+rVV10 in VASP. The learned potential PET-MAD ranked its faces and endings, and with D3 chose the arrangement, and but for magnetic metals and some other magnets set the film's thinning and inner displacements and each slab's far face, which DFT holds as they are. r²SCAN+rVV10 in our DFT code (PAW, 480 eV, dipole correction) relaxed up to 6 Å on each side of the interface, and the same atoms of each slab alone, for up to three pairs of endings. The values are those of the pair with the highest work of separation less the cost of its two cuts, which is the potential's less what the bare slabs gain in DFT. Band edges are those of the unstrained bulk crystals in HSE06, plus any spin–orbit shift from r²SCAN in VASP, lined up by the atoms' potentials in each slab's middle, and followed to the interface along any field there.", "check_against_measurements": {"summary": "The barriers were compared with published measurements on 249 pairs, whatever face was measured and with a pair's two barriers related by its measured gap, and were 0.45 eV off for electrons and 0.53 for holes (root mean square), with the largest misses on wide gaps. Their differences between two substrates under one metal beat predicting none, though for electrons only narrowly without the gaps of over 5 eV, but those between two metals on one substrate didn't: they were 0.44 eV off against 0.38, though 70% of those measured at 0.2 eV or more had the right sign. The works were compared with those of 62 pairs, mostly from liquid drops on ceramics or glass and then raised by 28% (the median by which the solid metals' calculated surface energies exceed their liquids' measured surface tensions), and were 0.76 J/m² too high on average, most of all on nitrides, SiC and diamond, and their differences were worse than predicting none (1.04 against 0.54 J/m²). The dipole is unchecked. Where two metals' barriers were calculated to differ by 0.65 eV or more, the measured difference was typically a third of that, so a ranking of metals is the calculation's, and may not hold in real contacts. The 25 electron barriers that were calculated at 0.6 eV or less, with 1.5 eV or more for holes, were 0.5 eV too low on average. About a fifth of the library was added after this comparison: most of its magnets, ordered alloys and semimetals, every crystal of over 24 atoms, and those with Pr, Nd or a noble gas. Eleven electron barriers with those metals, seven of them Cr's, were then 0.77 eV off, or 0.43 without Cr on BN, which was 2.2 eV too low. Three more were stopped unfinished.", "properties": {"electron barrier": {"bar": "missed, with an error in a change of substrate of 0.63 eV, against a bar of 0.40 and 1.31 for predicting no change", "least_change_taken_as_resolved": "0.65 eV"}, "hole barrier": {"bar": "missed, with an error in a change of substrate of 0.80 eV, against a bar of 0.40 and 1.71 for predicting no change", "least_change_taken_as_resolved": "0.8 eV"}}, "failed": {"a barrier's change between two metals on one substrate": "an error of 0.44 eV, against a bar of 0.40 and 0.38 for predicting no change", "work of separation": "an error in a change of 1.04 J/m², against a bar of 0.45 and 0.54 for predicting no change"}}, "known_limit": "Against measurements of liquid metals on crystals with a gap, this method's works of separation did worse than predicting no change. They are those of ideal, clean faces, and can be many times the measured ones, above all on diamond, SiC and nitrides. Our DFT code often warns that a k-mesh, which is shifted off Γ, lacks the crystal's symmetry. For 107 bulk crystals with that warning, the HSE06 gaps were within 0.1 eV of VASP's. Its effect on the slabs is untested.", "warnings": ["Nothing tests how far the two crystals would react in time, or whether this interface could be grown. Other faces, endings or oxygen contents can give very different values."], "substrate": {"formula": "ZnS", "space_group": "F-43m", "lattice_lengths_A": [5.37, 5.37, 5.37], "face": "(110)", "cells_in_the_ending": 1, "outer_planes_before_relaxing": "ZnS, ZnS at 1.9 Å", "on_the_relaxed_bare_face": "each element's outermost atom lies at a depth of 0.0 Å for S and 0.6 Å for Zn", "hse06_gap_eV": 3.4, "r2scan_rvv10_gap_without_spin_orbit_coupling_eV": 2.7, "spin_orbit_coupling_included": true, "bare_ionisation_energy_eV": 6.79, "bare_electron_affinity_eV": 3.39}, "film": {"formula": "Pt", "space_group": "Fm-3m", "lattice_lengths_A": [3.935, 3.935, 3.935], "face": "(110)", "cells_in_the_ending": 1, "outer_planes_before_relaxing": "Pt, Pt at 1.4 Å, Pt at 2.8 Å", "note": "The lattice lengths are the unstrained crystal's, and the bare levels the strained film's.", "bare_work_function_eV": 5.59}, "fit": "2 cells of Pt(110) on 1 of ZnS(110), with [001] along [1-10], in 20.4 Å² and 38 atoms; the film is strained by −3.5% and −3.5% in the plane and +6.8% along its normal", "values": {"electron_barrier_eV": 1.3, "hole_barrier_eV": 2.11, "work_of_separation_J_per_m2": 1.92, "shortest_distance_across_A": 2.28, "interface_dipole_eV": 0.9}, "standard_errors": {}, "definitions": {"electron_barrier_eV": "The substrate's conduction edge less the Fermi level.", "hole_barrier_eV": "The Fermi level less the substrate's valence edge.", "work_of_separation_J_per_m2": "The energy to part the interface into two relaxed slabs, with the film still strained.", "shortest_distance_across_A": "The shortest distance between an atom of the substrate and one of the film.", "interface_dipole_eV": "How far joining raises the film's levels against the substrate's, from where a common vacuum level puts them."}, "search": ["the learned potential PET-MAD, with D3's dispersion, relaxed 32 placings, and has a work of separation of 1.92 J/m² for this one", "ZnS ends, before relaxing and in one cell of its face, in ZnS, ZnS at 1.9 Å"], "other_endings": [], "bonding": "shortest distance across 2.28 Å (Pt–S, the film's atom first); contacts within 1.17 times their covalent radii and 0.7 Å of both atoms' shortest: Pt–S 9.8 per nm² at 2.28–2.41 Å, Pt–Zn 9.8 per nm² at 2.52 Å", "structure": {"cell_A": [[3.798, 0.0, 0.0], [0.0, 5.37, 0.0], [0.0, 0.0, 44.8]], "symbols": "Zn S Zn S Zn S Zn S Zn S Zn S Zn S Zn S Zn S Zn S Pt Pt Pt Pt Pt Pt Pt Pt Pt Pt Pt Pt Pt Pt Pt Pt Pt Pt", "substrate_atoms": 20, "positions_from_the_learned_potential_A": [[1.9, 3.07, 7.55], [3.8, 4.12, 6.99], [0.0, 5.37, 8.93], [1.9, 1.34, 9.03], [1.9, 2.7, 10.93], [0.0, 4.05, 10.89], [3.8, 5.37, 12.81], [1.9, 1.34, 12.81], [1.9, 2.69, 14.7], [3.8, 4.03, 14.7], [0.0, 0.0, 16.6], [1.9, 1.34, 16.6], [1.9, 2.69, 18.5], [0.0, 4.03, 18.5], [3.79, 5.36, 20.4], [1.89, 1.33, 20.39], [1.9, 2.73, 22.21], [3.79, 4.03, 22.31], [3.79, 5.2, 24.3], [1.89, 1.39, 24.13], [1.89, 2.59, 37.81], [3.79, 3.94, 36.47], [1.89, 5.28, 34.94], [3.79, 3.94, 33.44], [1.89, 2.6, 31.96], [3.79, 3.95, 30.46], [1.89, 2.61, 28.97], [3.79, 3.93, 27.47], [1.89, 2.58, 26.09], [1.89, 5.28, 37.81], [3.79, 1.25, 36.47], [1.89, 2.6, 34.94], [3.79, 1.26, 33.44], [1.89, 5.29, 31.96], [3.79, 1.26, 30.48], [1.89, 5.29, 28.96], [3.79, 1.24, 27.5], [1.89, 5.21, 25.99]], "relaxed_positions_A": [[1.9, 3.07, 7.55], [3.8, 4.12, 6.99], [0.0, 5.37, 8.93], [1.9, 1.34, 9.03], [1.9, 2.7, 10.93], [0.0, 4.05, 10.89], [3.8, 5.37, 12.81], [1.9, 1.34, 12.81], [1.9, 2.69, 14.7], [3.8, 4.03, 14.7], [0.0, 0.0, 16.6], [1.9, 1.34, 16.6], [1.9, 2.69, 18.5], [0.0, 4.03, 18.5], [3.79, 5.36, 20.41], [1.9, 1.33, 20.39], [1.89, 2.72, 22.23], [3.79, 4.02, 22.3], [3.79, 5.18, 24.31], [1.89, 1.4, 24.17], [1.89, 2.63, 37.8], [3.79, 3.97, 36.46], [1.89, 5.32, 34.93], [3.79, 3.98, 33.43], [1.89, 2.63, 31.95], [3.79, 3.99, 30.46], [1.89, 2.63, 28.98], [3.79, 3.94, 27.5], [1.89, 2.55, 26.13], [1.89, 5.31, 37.8], [3.79, 1.29, 36.46], [1.89, 2.63, 34.93], [3.79, 1.29, 33.43], [1.89, 5.32, 31.95], [3.79, 1.3, 30.47], [1.89, 5.32, 28.98], [3.79, 1.23, 27.51], [1.89, 5.18, 25.97]], "largest_force_eV_per_A": 0.015}, "run_times": ["structure search with the learned potential PET-MAD and D3 (38 atoms): 82 s on 16 vCPUs (AMD EPYC).", "r²SCAN+rVV10 potentials and edges of a bulk crystal in our DFT code (2 atoms): 4 s on 16 vCPUs (AMD EPYC).", "HSE06 band edges of a bulk crystal in our DFT code (2 atoms): 9 s on 16 vCPUs (Intel Xeon).", "r²SCAN+rVV10 relaxation of a slab in our DFT code, 3 runs (18 to 38 atoms): 19 to 69 s each on 16 vCPUs (AMD EPYC).", "r²SCAN+rVV10 single point of a slab in our DFT code, 3 runs (18 to 38 atoms): 9 to 50 s each on 16 vCPUs (AMD EPYC)."]}